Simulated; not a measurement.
{"title": "Ordered monolayers of R–SiMe₂(NMe₂) (R = ethyl) on α-quartz SiO₂(0001) with 9.7 geminal silanols per nm²", "method": "Plane-wave PAW DFT in VASP 6.6.1, at 0 K with no vibrations. rev-vdW-DF2 relaxed the structures, and r²SCAN+rVV10, optB88-vdW and BEEF-vdW are single points on those. The three vdW-DFs use VASP's recommended PAW datasets at 500 eV, and r²SCAN+rVV10 harder ones at 600 eV. The single points have real-space projectors, a dipole correction and on a metal a finer mesh of k-points than the relaxations. Smearing is Gaussian, of 0.15 eV on a metal and otherwise 0.03, and energies are extrapolated to none. At each density, rigid molecules with extended chains were packed from random starts, the learned potential PET-MAD-S with D3 relaxed and varied the best of those, and DFT relaxed the lowest few. The free molecule is the lowest of up to four conformers, with its chain extended.", "known_errors": "This kind of calculation missed our marks against measured monolayers, each of which was compared at its measured density, or else at the one with the lowest energy per molecule. For 33 layers the change of work function was off by 0.5 to 0.6 eV (69 to 87%, by the functional), mostly too negative, which is about as poor as guessing one value. Only 8 of those were measured from a clean face, and there rev-vdW-DF2 was off by 0.4 eV (56%). The tilts of 22 were off by 23° (109%), mostly too large. The thicknesses of 13 were off by 18%, and the densities of 18 by 19%, both mostly too small. The energies are unchecked. A second, harder search of 55 random layers found a packing over 0.1 eV lower for 3 of them, by up to 0.3 eV (16%). It moved their changes of work function, which depend strongly on the packing, by about 0.14 eV (12%) on average, and by up to 1.6 eV. Finer k-points moved 16 layers' energies by at most 0.02 eV (0.3% on average). The layer is a perfect crystal with at most three molecules in its cell, on a flat face. So small a cell can space the heads unevenly, which overstates a layer's crowding. A real layer has disordered chains, domains and pinholes, and may rebuild the face, as thiolates do on Cu, Ag and Au by binding adatoms. The search started from the stated form of the head, with acidic protons free to move, so another form may be lower. No barrier to forming the layer, or to its falling apart, was calculated. The energies leave out the entropy that a gas loses on binding, and any solvent, so they don't by themselves say which density forms. ", "face": {"name": "α-quartz SiO₂(0001) with 9.7 geminal silanols per nm²", "made": "The slab was cut from the bulk crystal, with five planes of Si. Its lowest layers are held at the bulk's places, and their cut bonds are capped with OH. Its top was annealed with the learned potential PET-MAD-S 1.6, and r²SCAN+rVV10 then chose among several forms. It keeps the lattice constants of r²SCAN+rVV10, and was relaxed again in each layer's own cell."}, "molecule": {"formula": "C₆H₁₇NSi", "smiles": "CN(C)[Si](C)(C)CC", "R": "ethyl"}, "equation": "O–H* + R–SiMe₂(NMe₂) → O–SiMe₂R* + HNMe₂", "notation": "* marks what is on the face, and a negative energy is downhill from the clean face and the gas. A tilt is from the face's normal, and the thickness runs from the clean face's highest atom to each molecule's highest, both other than H, and is averaged over the cell's molecules. The change of work function is that of the vacuum level over the face, against that under the slab. It leaves out band bending.", "layers": [{"molecules_per_nm²": 3.25, "area_per_molecule_Å²": 30.8, "molecules_in_the_cell": 2, "k_points": "2×2", "energy_of_the_equation_per_molecule_eV": {"rev-vdW-DF2": -0.37, "r²SCAN+rVV10": -0.5, "optB88-vdW": -0.57, "BEEF-vdW": -0.16}, "energy_per_area_in_rev-vdW-DF2_eV_per_nm²": -1.2, "change_of_work_function_eV": {"rev-vdW-DF2": -1.26, "r²SCAN+rVV10": -1.25, "optB88-vdW": -1.26, "BEEF-vdW": -1.25}, "thickness_Å": 4.1, "each_molecule's_bonds_to_the_face_Å": ["Si–O 1.69", "Si–O 1.69"], "packings_relaxed_with_the_potential": 80, "DFT's_other_packings_above_it_eV_per_molecule": [0.02, 0.05]}, {"molecules_per_nm²": 2.44, "area_per_molecule_Å²": 41.0, "molecules_in_the_cell": 2, "k_points": "2×2", "energy_of_the_equation_per_molecule_eV": {"rev-vdW-DF2": -0.73, "r²SCAN+rVV10": -0.81, "optB88-vdW": -0.94, "BEEF-vdW": -0.76}, "energy_per_area_in_rev-vdW-DF2_eV_per_nm²": -1.8, "change_of_work_function_eV": {"rev-vdW-DF2": -1.01, "r²SCAN+rVV10": -1.01, "optB88-vdW": -1.01, "BEEF-vdW": -1.0}, "thickness_Å": 3.7, "each_molecule's_bonds_to_the_face_Å": ["Si–O 1.70", "Si–O 1.70"], "packings_relaxed_with_the_potential": 80, "DFT's_other_packings_above_it_eV_per_molecule": [0.01, 0.18]}, {"molecules_per_nm²": 1.95, "area_per_molecule_Å²": 51.3, "molecules_in_the_cell": 2, "k_points": "2×2", "energy_of_the_equation_per_molecule_eV": {"rev-vdW-DF2": -0.75, "r²SCAN+rVV10": -0.84, "optB88-vdW": -0.96, "BEEF-vdW": -0.77}, "energy_per_area_in_rev-vdW-DF2_eV_per_nm²": -1.5, "change_of_work_function_eV": {"rev-vdW-DF2": -0.97, "r²SCAN+rVV10": -0.97, "optB88-vdW": -0.97, "BEEF-vdW": -0.96}, "thickness_Å": 2.8, "each_molecule's_bonds_to_the_face_Å": ["Si–O 1.70", "Si–O 1.70"], "packings_relaxed_with_the_potential": 80, "DFT's_other_packings_above_it_eV_per_molecule": [0.03, 0.05]}], "between_the_densities": {"molecules_per_nm²_with_the_lowest_energy_per_molecule": {"rev-vdW-DF2": 1.95, "r²SCAN+rVV10": 1.95, "optB88-vdW": 1.95, "BEEF-vdW": 1.95}, "one_density_is_within_0.05_eV_of_the_lowest_in_every_method": true, "energy_of_each_added_molecule_eV": {"from 1.95 to 2.44 per nm²": {"rev-vdW-DF2": -0.7, "r²SCAN+rVV10": -0.7, "optB88-vdW": -0.9, "BEEF-vdW": -0.7}, "from 2.44 to 3.25 per nm²": {"rev-vdW-DF2": 0.7, "r²SCAN+rVV10": 0.4, "optB88-vdW": 0.5, "BEEF-vdW": 1.7}}, "note": "An added molecule's energy is a small difference between two layers, which magnifies their errors several times."}, "structure_of_one_layer": {"molecules_per_nm²": 2.44, "cell_Å": [[1.84, -9.56, 0.0], [8.279, 1.593, 0.0], [0.0, 0.0, 36.0]], "atoms_Å": ["Si 5.03 -3.81 2.10 held", "O 6.00 -2.67 2.70 held", "O 4.65 -4.84 3.29 held", "Si 3.38 -5.63 3.89 held", "O 7.54 -3.88 4.50", "O 2.68 -4.80 5.11", "Si 7.22 -4.92 5.71", "O 5.73 -4.74 6.33", "O 8.31 -4.71 6.90", "Si 5.07 -3.85 7.53", "O 6.19 -2.79 8.04", "O 9.28 -6.32 8.80", "Si 3.36 -5.62 9.30", "O 5.82 -4.74 1.00 held", "H 5.52 -5.67 1.01 held", "O 3.86 -2.91 1.44 held", "H 2.95 -3.18 1.19 held", "O 7.29 -6.10 10.50", "O 7.96 -3.57 10.02", "H 7.61 -4.49 10.13", "Si 5.95 -8.59 2.10 held", "O 6.92 -7.45 2.70 held", "O 3.73 -0.06 3.29 held", "Si 2.46 -0.85 3.89 held", "O 6.64 0.90 4.47", "O 1.78 -0.04 5.11", "Si 6.35 -0.09 5.72", "O 4.90 0.18 6.41", "O 7.48 0.19 6.87", "Si 5.99 -8.49 7.56", "O 6.95 -7.31 8.13", "O 8.29 -1.36 8.85", "Si 2.62 -0.85 9.38", "O 4.90 0.03 1.00 held", "H 4.60 -0.89 1.01 held", "O 4.78 -7.69 1.44 held", "H 3.87 -7.96 1.19 held", "O 6.08 -1.58 10.37", "H 5.13 -1.83 10.25", "O 6.67 1.10 10.09", "H 6.24 0.21 10.14", "Si 0.43 -2.22 2.10 held", "O 1.40 -1.08 2.70 held", "O 8.33 -1.65 3.29 held", "Si 7.06 -2.45 3.89 held", "O 2.96 -2.28 4.51", "O 6.39 -1.61 5.12", "Si 2.65 -3.30 5.74", "O 1.20 -3.03 6.43", "O 3.78 -3.10 6.90", "Si 0.49 -2.09 7.56", "O 1.54 -1.00 8.16", "O 4.66 -4.77 8.82", "Si 7.10 -2.36 9.33", "O 1.22 -3.15 1.00 held", "H 0.92 -4.08 1.01 held", "O 7.54 0.27 1.44 held", "H 6.63 0.01 1.19 held", "O 2.48 -4.66 10.33", "H 1.49 -4.81 10.28", "O 3.43 -2.22 9.80", "H 2.97 -3.07 10.06", "Si 1.35 -7.00 2.10 held", "O 2.32 -5.86 2.70 held", "O 9.25 -6.43 3.29 held", "Si 7.98 -7.23 3.89 held", "O 3.88 -7.06 4.50", "O 7.28 -6.42 5.11", "Si 3.56 -8.09 5.72", "O 2.06 -7.89 6.31", "O 4.64 -7.86 6.90", "Si 1.36 -7.01 7.50", "O 2.42 -5.87 7.99", "O 3.79 0.13 8.85", "Si 7.97 -7.11 9.40", "O 2.14 -7.93 1.00 held", "H 1.84 -8.86 1.01 held", "O 8.46 -4.51 1.44 held", "H 7.55 -4.77 1.19 held", "O 1.90 -0.22 10.71", "O 3.95 -6.95 10.02", "H 3.45 -7.77 10.23", "Si 7.04 -5.98 12.18", "C 5.45 -5.02 12.45", "C 8.46 -4.98 12.88", "C 6.93 -7.72 12.88", "C 6.65 -7.77 14.39", "H 4.56 -5.58 12.13", "H 5.35 -4.76 13.52", "H 5.48 -4.07 11.89", "H 9.42 -5.21 12.39", "H 8.59 -5.17 13.96", "H 8.28 -3.90 12.75", "H 6.12 -8.22 12.31", "H 7.85 -8.26 12.63", "H 5.72 -7.24 14.65", "H 7.47 -7.31 14.96", "H 6.54 -8.81 14.74", "Si 1.76 -0.78 12.31", "C 1.27 0.71 13.32", "C 3.38 -1.51 12.92", "C 0.42 -2.10 12.35", "C -0.05 -2.49 13.76", "H 0.20 0.94 13.19", "H 1.43 0.52 14.40", "H 1.85 1.61 13.04", "H 3.35 -1.57 14.02", "H 4.26 -0.91 12.65", "H 3.53 -2.53 12.54", "H -0.43 -1.72 11.76", "H 0.79 -2.99 11.82", "H -0.44 -1.62 14.32", "H 0.77 -2.92 14.37", "H -0.85 -3.24 13.72"]}, "run_times": ["rev-vdW-DF2 relaxation of a molecule in VASP, with the learned potential PET-MAD-S choosing the steps, 4 runs (25 atoms): 238 to 501 s each on 32 vCPUs (AMD EPYC, Intel Xeon).", "single points of a molecule in VASP, in rev-vdW-DF2, optB88-vdW, BEEF-vdW (25 atoms): 520 s on 32 vCPUs (AMD EPYC).", "single points of a molecule in VASP, in r²SCAN+rVV10 (25 atoms): 345 s on 32 vCPUs (Intel Xeon).", "rev-vdW-DF2 relaxation of a molecule in VASP, with the learned potential PET-MAD-S choosing the steps (10 atoms): 458 s on 8 vCPUs (AMD EPYC).", "single points of a molecule in VASP, in rev-vdW-DF2, optB88-vdW, BEEF-vdW (10 atoms): 708 s on 8 vCPUs (AMD EPYC).", "single points of a molecule in VASP, in r²SCAN+rVV10 (10 atoms): 599 s on 8 vCPUs (AMD EPYC).", "search over packings with the learned potential PET-MAD-S and D3, 3 runs (93 to 135 atoms): 289 to 976 s each on 32 vCPUs (AMD EPYC, Intel Xeon).", "rev-vdW-DF2 relaxation in VASP, with the learned potential PET-MAD-S choosing the steps, 16 runs (63 to 135 atoms): 383 to 1,519 s each on 32 vCPUs (AMD EPYC, Intel Xeon).", "single points in VASP, in rev-vdW-DF2, optB88-vdW, BEEF-vdW, 6 runs (63 to 135 atoms): 444 to 776 s each on 32 vCPUs (AMD EPYC).", "single points in VASP, in r²SCAN+rVV10, 6 runs (63 to 135 atoms): 414 to 1,781 s each on 32 vCPUs (AMD EPYC).", "single points in VASP, in rev-vdW-DF2, with spin, 3 runs (93 to 135 atoms): 269 to 631 s each on 32 vCPUs (AMD EPYC, Intel Xeon)."]}